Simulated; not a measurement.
{"property": "segregation of a dopant, solute or vacancy to a planar fault", "host": "Al3Sc", "host_structure": "L1₂", "fault": "superlattice intrinsic stacking fault on (1 1 1), with a shift of 1/3[-1 -1 2]", "guest": "Co on a site of Al", "series": ["Guests on sites of Al at the superlattice intrinsic stacking fault on (1 1 1), with a shift of 1/3[-1 -1 2] in L1₂ Al3Sc"], "definition": "A segregation energy is that of the cell with the guest at a site, less that with it at the reference, 10.6 Å from the fault's middle. A negative one means that the fault binds the guest.", "method": "r²SCAN, with plane waves and PAW, in a fixed periodic cell of 120 sites, in which the faults lie 24 Å apart and the guest 10.0 Å from its images. The learned potential PET-MAD, which knows no charge, relaxed 15 starts, with the guest or its neighbours pushed off each site. r²SCAN relaxed every atom, from each ideal site, keeping each start's symmetry. The plane waves faded out smoothly about a cutoff of 510 eV, with Gaussian smearing of 0.2 eV, and energies are taken to zero width. It was relaxed on 3×3×1 k-points, and its energy is on 7×7×2. The DFT code's search for lower electronic states ran on each final structure, on the coarser mesh, and included magnetic ones. PBEsol and RPBE repeated the main sites as single points on r²SCAN's structures, at 390 and 390 eV. The structures were scaled by 0.996 for PBEsol and 1.013 for RPBE, which brings the pure host to that functional's own volume. There is no spin–orbit coupling, and no vibration or temperature. Neighbours are listed out to 3.53 Å, or to 1.22 times the nearest one's distance if that is more.", "known_errors": "These segregation energies haven't been checked against measurements. Wider or longer cells, or denser k-meshes, moved the energies of ten substitutional solutes in nonmagnetic elemental metals by 0.005 eV (5%) on average, and at most by 0.02. Larger cells weren't tried in compounds. A search with three times the starts and no symmetry changed one of 13 cases drawn at random, none of them an interstitial, by over 0.01 eV. That was Ni in TiN, by 0.06, which can leave its site in several directions. A metal's expansion is an estimate, corrected by the finer mesh's stress and a guessed stiffness, and can differ by 0.05 Å from its relaxed structure's.", "doubts": ["Some of these results are doubtful; see the notes after them."], "segregation_energy_on_the_site_nearest_the_fault's_middle_eV": {"r2SCAN": -0.241, "PBEsol": -0.292, "RPBE": -0.255}, "agreement": "The methods agree on the sign. They span 0.051, or 19% of their mean size.", "sites": [{"height_ang": 1.16, "segregation_energy_eV": {"r2SCAN": -0.241, "PBEsol": -0.292, "RPBE": -0.255}, "r2SCAN": {"without_the_guest": {"neighbours_ang": "2 Al at 2.744, 2 Al at 2.832, 2 Al at 2.854, 2 Sc at 2.891, 1 Sc at 2.910, 1 Sc at 2.919, 2 Al at 3.036", "bader_charge_e": -0.47}, "neighbours_ang": "2 Al at 2.691, 2 Al at 2.769, 2 Al at 2.788, 1 Sc at 2.840, 2 Al at 2.864, 1 Sc at 2.879, 2 Sc at 2.916", "move_off_the_site_ang": 0.09, "moment_muB": 1.41, "segregation_on_the_coarser_mesh_eV": -0.237}}, {"height_ang": 3.5, "segregation_energy_eV": {"r2SCAN": -0.051, "PBEsol": -0.049, "RPBE": -0.044}, "r2SCAN": {"without_the_guest": {"neighbours_ang": "2 Al at 2.854, 2 Al at 2.877, 1 Sc at 2.881, 2 Al at 2.886, 3 Sc at 2.890, 2 Al at 2.903", "bader_charge_e": -0.37}, "neighbours_ang": "1 Al at 2.725, 1 Al at 2.760, 1 Al at 2.770, 2 Al at 2.797, 2 Al at 2.814, 1 Al at 2.821, 1 Sc at 2.872, 1 Sc at 2.899, 2 Sc at 2.925", "move_off_the_site_ang": 0.04, "bader_charge_e": -0.96, "moment_muB": 1.58, "segregation_on_the_coarser_mesh_eV": -0.065}}, {"height_ang": 5.86, "segregation_energy_eV": {"r2SCAN": -0.025}, "r2SCAN": {"without_the_guest": {"neighbours_ang": "6 Al at 2.888, 4 Sc at 2.892, 2 Al at 2.891", "bader_charge_e": -0.43}, "neighbours_ang": "1 Al at 2.767, 1 Al at 2.772, 1 Al at 2.780, 1 Al at 2.785, 2 Al at 2.800, 1 Al at 2.803, 1 Al at 2.811, 3 Sc at 2.908, 1 Sc at 2.912", "move_off_the_site_ang": 0.0, "bader_charge_e": -0.99, "moment_muB": 1.55, "segregation_on_the_coarser_mesh_eV": -0.04}}, {"height_ang": 8.22, "segregation_energy_eV": {"r2SCAN": -0.014}, "r2SCAN": {"without_the_guest": {"neighbours_ang": "8 Al at 2.890, 3 Sc at 2.891, 1 Sc at 2.902", "bader_charge_e": -0.42}, "neighbours_ang": "2 Al at 2.774, 2 Al at 2.780, 2 Al at 2.807, 2 Al at 2.811, 1 Sc at 2.901, 2 Sc at 2.913, 1 Sc at 2.917", "move_off_the_site_ang": 0.01, "bader_charge_e": -0.96, "moment_muB": 1.58, "segregation_on_the_coarser_mesh_eV": -0.017}}, {"height_ang": 10.58, "role": "the reference", "stands_at_eV": 0.0, "r2SCAN": {"without_the_guest": {"neighbours_ang": "8 Al at 2.891, 4 Sc at 2.890", "bader_charge_e": -0.42}, "neighbours_ang": "2 Al at 2.772, 2 Al at 2.781, 4 Al at 2.811, 1 Sc at 2.900, 2 Sc at 2.909, 1 Sc at 2.915", "move_off_the_site_ang": 0.0, "bader_charge_e": -0.96, "moment_muB": 1.59}}], "change_in_the_fault's_energy_for_each_percent_of_those_sites_mJ_per_m2": {"about": "It's an estimate for dilute guests spread at random, with no segregation. One part sums the energies on the 6 atomic planes of Al nearest the fault, and is uncertain by about 1.4, from the reference alone. The other is from the fault's own stress, as each per cent changes the lattice by −0.073%, taken as alike along all axes.", "r2SCAN": -7.8, "its_parts": {"from_the_sites": -10.5, "from_the_lattice": 2.7}}, "relaxation_volume_at_the_reference_from_the_cell's_pressure_r2SCAN_ang3": -5.0, "clean_fault_r2SCAN": {"energy_mJ_per_m2": 224, "expansion_along_the_normal_ang": -0.08, "volume_for_each_site_ang3": 17.03}, "perfect_crystal_r2SCAN": {"space_group": "Pm-3m (221)", "unstrained_cell_to_which_the_indices_refer": {"a_ang": 4.087, "b_ang": 4.087, "c_ang": 4.087, "alpha": 90.0, "beta": 90.0, "gamma": 90.0}, "bulk_modulus_at_fixed_shape_and_sites_GPa": 94}, "structures_r2SCAN": {"about": "The atoms are those nearest the guest, in Å from it, with z along the fault's normal.", "cell_ang": [[8.669, -5.005, 0.0], [0.0, 10.01, 0.0], [-2.89, -1.668, 23.551]], "at_a_height_of_1.16_ang": ["Co 0.000 0.000 0.000", "Al -2.690 0.041 0.009", "Al -1.380 2.310 0.009", "Al -0.064 1.594 -2.263", "Al -1.412 -0.740 -2.264", "Al -0.011 1.617 2.270", "Al -1.408 -0.800 2.272", "Sc 1.429 -0.823 -2.313", "Al 2.863 0.039 0.014", "Al 1.397 -2.500 0.014", "Sc 1.434 -0.830 2.354", "Sc 1.452 2.527 -0.017", "Sc -1.464 -2.522 -0.016", "Al -2.823 1.631 -2.333", "Al 2.877 1.681 2.352", "Al -0.020 -3.335 2.352", "Al -2.897 1.671 2.352", "Al 0.065 -3.379 -2.331", "Al 2.960 1.634 -2.331", "Al -0.012 0.011 -4.651", "Al 4.319 2.406 0.015", "Al 0.075 -4.943 0.014", "Al 4.318 -0.750 -2.318", "Al 2.811 -3.363 -2.317", "Sc -1.453 4.164 -2.276", "Sc -4.311 2.489 -0.012", "Sc -1.448 0.837 4.689", "Sc -1.457 4.160 2.318", "Sc -4.332 -0.821 2.318", "Al 1.435 0.847 4.696"], "at_the_reference": ["Co 0.000 0.000 0.000", "Al 0.020 -1.600 -2.261", "Al -0.018 1.604 2.262", "Al -2.780 0.012 0.014", "Al 2.783 -0.008 -0.011", "Al 1.411 -2.430 -0.003", "Al -1.411 -0.806 2.294", "Al 1.414 0.808 -2.292", "Al -1.409 2.435 0.006", "Sc -1.445 0.849 -2.367", "Sc 1.448 -0.846 2.375", "Sc -1.451 -2.522 0.008", "Sc 1.455 2.526 -0.008", "Al -2.882 -1.662 -2.351", "Al 2.883 1.666 2.352", "Al -0.002 -3.340 2.359", "Al 0.004 3.345 -2.358", "Al 2.901 -1.670 -2.363", "Al -2.900 1.674 2.364", "Al -1.438 -0.833 -4.703", "Sc -1.442 0.835 4.708", "Al 1.440 0.840 4.707", "Sc 1.450 -4.160 -2.351", "Al 0.007 1.670 -4.707", "Al -0.007 -1.669 4.711", "Al -2.885 -3.330 2.362", "Sc -1.447 4.164 2.357", "Sc 4.335 0.834 -2.349", "Al 2.887 -3.337 2.351", "Al -2.884 3.341 -2.349"]}, "notes_on_the_results": {"doubts": ["In PBEsol the largest moments at the main sites are 0, 0 and 0 μB, unlike r²SCAN's, so its energies are of another magnetic state.", "In RPBE the largest moments at the main sites are 0.86, 0.54 and 0.87 μB, unlike r²SCAN's, so its energies are of another magnetic state."]}, "run_times": ["r²SCAN relaxation of the perfect crystal, in the DFT code (4 atoms): 14 s on 8 vCPUs (AMD EPYC).", "a search of a boundary's structures on the learned potential PET-MAD (40 atoms): 38 s on 16 vCPUs (Intel Xeon).", "r²SCAN relaxation of a fault, with single points of it and of the perfect crystal, in the DFT code (40 atoms): 290 s on 16 vCPUs (AMD EPYC).", "a search of a guest's sites and forms on the learned potential PET-MAD (120 atoms): 33 s on 16 vCPUs (AMD EPYC).", "r²SCAN runs of the wide cell without a guest, in the DFT code, 2 runs (120 atoms): 62 to 127 s each on 16 vCPUs (AMD EPYC).", "r²SCAN relaxation and single point of a guest at one site, in the DFT code, 5 runs (120 atoms): 918 to 2,911 s each on 32 vCPUs (AMD EPYC, AMD EPYC 9755, Intel Xeon).", "PBEsol search for the perfect crystal's volume, in the DFT code (4 atoms): 5 s on 8 vCPUs (AMD EPYC).", "PBEsol single points on r²SCAN's structures, in the DFT code, 3 runs (120 atoms): 1,072 to 1,207 s each on 16 vCPUs (AMD EPYC 9755, Intel Xeon).", "RPBE search for the perfect crystal's volume, in the DFT code (4 atoms): 6 s on 8 vCPUs (AMD EPYC).", "RPBE single points on r²SCAN's structures, in the DFT code, 3 runs (120 atoms): 816 to 1,199 s each on 16 vCPUs (AMD EPYC, AMD EPYC 9755, Intel Xeon)."]}